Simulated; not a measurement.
{"series": "Core-level shifts of the host's atoms around a guest on a site of S next to Se on a site of S in bulk 2H-MoS₂", "what_changes": "the guest and the charge, and with them at times the shape or the kind of site", "about": "These values are gathered from the members' own records, and the series may have further members that aren't given here. A pair of members is compared in the methods that have both. The methods disagree on it if two put it in opposite orders, each by more than any stated margin, and it's otherwise too close to tell if one is within that margin. Signs are counted likewise. A percentage is null where the mean size is within the margin. Agreement between methods doesn't show that they're right.", "quantities": [{"quantity": "the Mo 3d shift of the defect's own Mo, or else of the one whose bonds it changes most, or if our count of bonds finds none, of the one within 5.5 Å that has the largest initial-state shift, against its own site in the perfect crystal (or, if it's on none, the mean of the sites), in eV", "methods_and_checks": ["Each is a ΔSCF shift in VASP, with a whole core hole, on r²SCAN's structure in a cell of 120 sites, and is positive for a higher binding energy. A small v is a vacancy. This method missed its lab check: r²SCAN's shifts of hosts' atoms were a mean 56% off those measured for the same bonds at surfaces, at interfaces and in films, mostly too large at charged defects and too small at neutral ones, and its shifts of guests were 89% off. That of Si–H in silicon had the wrong sign, and no metal's line was checked. In our test on one pair of gas molecules, the frozen core of this PAW file for Mo made the Mo 3d shift 7% larger than all-electron ΔSCF's in PySCF."], "members": [{"member": "C_S–Se_S(0)", "note": "The Mo is on or near a site of its own, 2.0 Å from the nearest part of the defect, and has 1 C at 2.02 Å, 4 S at 2.40 to 2.41 Å and 1 Se at 2.55 Å.", "r²SCAN": -0.22, "HSE06": -0.22, "PBEsol": -0.22}, {"member": "Cl_S–Se_S(+1)", "note": "The Mo is on or near a site of its own, 2.5 Å from the nearest part of the defect, and has 4 S at 2.39 to 2.40 Å, 1 Cl at 2.46 Å and 1 Se at 2.52 Å.", "r²SCAN": 0.53, "HSE06": 0.55, "PBEsol": 0.51}, {"member": "F_S–Se_S(+1)", "note": "The Mo is on or near a site of its own, 2.2 Å from the nearest part of the defect, and has 1 F at 2.21 Å, 4 S at 2.38 to 2.39 Å and 1 Se at 2.51 Å.", "r²SCAN": 0.61, "HSE06": 0.65, "PBEsol": 0.58}, {"member": "O_S–Se_S(0)", "note": "The Mo is on or near a site of its own, 2.1 Å from the nearest part of the defect, and has 1 O at 2.06 Å, 4 S at 2.39 to 2.41 Å and 1 Se at 2.52 Å.", "r²SCAN": 0.17, "HSE06": 0.18, "PBEsol": 0.16}, {"member": "Se_S–Se_S(0)", "note": "The Mo is on or near a site of its own, 2.5 Å from the nearest part of the defect, and has 4 S at 2.40 Å and 2 Se at 2.51 Å.", "r²SCAN": -0.15, "HSE06": -0.16, "PBEsol": -0.14}], "agreement": {"margin": 0.1, "all methods": {"on_each_member's_sign": {"agree": 5, "disagree": 0}, "on_each_pair's_order": {"agree": 8, "disagree": 0, "too_close_to_tell": 2}}, "HSE06 against r²SCAN": {"on_each_member's_sign": {"agree": 5, "disagree": 0}, "on_each_pair's_order": {"agree": 8, "disagree": 0, "too_close_to_tell": 2}, "mean_difference": 0.012, "mean_absolute_difference_as_percent_of_the_mean_size": 4.8, "mean_absolute_difference_in_changes_between_members_as_percent_of_their_mean_size": 5.1}, "PBEsol against r²SCAN": {"on_each_member's_sign": {"agree": 5, "disagree": 0}, "on_each_pair's_order": {"agree": 8, "disagree": 0, "too_close_to_tell": 2}, "mean_difference": -0.01, "mean_absolute_difference_as_percent_of_the_mean_size": 4.2, "mean_absolute_difference_in_changes_between_members_as_percent_of_their_mean_size": 4.3}}}]}